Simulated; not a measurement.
{"series": "Adsorption of the hydrides of Si, P, S and Cl on GaN(10-10), with one OH on each top Ga and one H on each top N", "what_changes": "the element", "about": "These values are gathered from the members' own records, and the series may have further members that aren't given here. A pair of members is compared in the methods that have both. The methods disagree on it if two put it in opposite orders, each by more than any stated margin, and it's otherwise too close to tell if one is within that margin. Signs are counted likewise. A percentage is null where the mean size is within the margin. Agreement between methods doesn't show that they're right.", "quantities": [{"quantity": "adsorption energy, in eV", "methods_and_checks": ["Plane-wave PAW DFT, with one adsorbate in a periodic slab's cell. A learned potential proposed the poses, r²SCAN+rVV10 relaxed the best, and the other functionals took its lowest structure, which they relaxed again on metals and left as it was elsewhere, so another form may be lower in them. Each value is for the lowest structure found in which the adsorbate stays whole, counted from the clean slab and the free adsorbate, and is negative for binding. A member that reacted in every start, or in effect in its lowest structure, is missing. Reactions weren't searched for and no barrier was calculated, so a member with no remark on a lower product may be only metastable too. Members can also differ in their cell, as each one's coverage shows, and unlike surfaces in their slab's thickness and in how fully they're ended."], "members": [{"member": "SiH4", "note": "1.0 per nm²; no bond to the surface; its class is unchecked against measurements", "r²SCAN+rVV10": -0.33, "rev-vdW-DF2": -0.26, "RPBE-D3": -0.3, "HSE06-D3": -0.36, "ωB97M-V": -0.36}, {"member": "PH3", "note": "1.0 per nm²; no bond to the surface; its class is unchecked against measurements", "r²SCAN+rVV10": -0.35, "rev-vdW-DF2": -0.29, "RPBE-D3": -0.3, "HSE06-D3": -0.39, "ωB97M-V": -0.37}, {"member": "H2S", "note": "1.0 per nm²; hydrogen-bonded; its class is unchecked against measurements", "r²SCAN+rVV10": -0.44, "rev-vdW-DF2": -0.37, "RPBE-D3": -0.41, "HSE06-D3": -0.46, "ωB97M-V": -0.39}], "agreement": {"margin": 0.05, "all methods": {"on_each_member's_sign": {"agree": 3, "disagree": 0}, "on_each_pair's_order": {"agree": 0, "disagree": 0, "too_close_to_tell": 3}}, "rev-vdW-DF2 against r²SCAN+rVV10": {"on_each_member's_sign": {"agree": 3, "disagree": 0}, "on_each_pair's_order": {"agree": 2, "disagree": 0, "too_close_to_tell": 1}, "mean_difference": 0.0667, "mean_absolute_difference_as_percent_of_the_mean_size": 17.9, "mean_absolute_difference_in_changes_between_members_as_percent_of_their_mean_size": 9.1}, "RPBE-D3 against r²SCAN+rVV10": {"on_each_member's_sign": {"agree": 3, "disagree": 0}, "on_each_pair's_order": {"agree": 2, "disagree": 0, "too_close_to_tell": 1}, "mean_difference": 0.0367, "mean_absolute_difference_as_percent_of_the_mean_size": 9.8, "mean_absolute_difference_in_changes_between_members_as_percent_of_their_mean_size": 18.2}, "HSE06-D3 against r²SCAN+rVV10": {"on_each_member's_sign": {"agree": 3, "disagree": 0}, "on_each_pair's_order": {"agree": 2, "disagree": 0, "too_close_to_tell": 1}, "mean_difference": -0.03, "mean_absolute_difference_as_percent_of_the_mean_size": 8.0, "mean_absolute_difference_in_changes_between_members_as_percent_of_their_mean_size": 18.2}, "ωB97M-V against r²SCAN+rVV10": {"on_each_member's_sign": {"agree": 3, "disagree": 0}, "on_each_pair's_order": {"agree": 0, "disagree": 0, "too_close_to_tell": 3}, "mean_difference": 0.0, "mean_absolute_difference_as_percent_of_the_mean_size": 8.9, "mean_absolute_difference_in_changes_between_members_as_percent_of_their_mean_size": 72.7}}}]}